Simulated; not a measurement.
{"property": "how strain changes a point defect's energies", "host": "silicon", "formula": "Si", "defect": "an interstitial Fe", "symbol": "Fe_i", "method": "Plane-wave PAW DFT, in a supercell of 256 sites with one k-point away from Γ, Gaussian smearing of 0.01 eV and no symmetry, at 0 K and without vibrations, dispersion or spin–orbit coupling. Each charge starts from its own lowest site, structure and spin, which a search of many sites, rebonded shapes and random moves had found in r²SCAN and HSE06, without strain and with an older build. HSE06 relaxed the atoms to 0.005 eV/Å without strain, and to 0.01 at each strain of the series. DD-r²SCAN and r²SCAN each moved the atoms again, without strain. Each method has its own lattice and elastic constants, and its cutoff's middle is 390 eV in HSE06, 570 eV in DD-r²SCAN and 570 eV in r²SCAN. DD-r²SCAN is a dielectric-dependent global hybrid on r²SCAN, whose 8.5% of exact exchange is the inverse of r²SCAN's optical permittivity. G₀W₀ gives only the slope of the host's gap, on r²SCAN's orbitals and lattice and among 6×6×6 k-points, and warned that its gap or screening isn't converged. Each relaxed cell was searched for lower electronic states, with an open shell's net spin held. A strained one starts from the unstrained structure and magnetic order, so another form may come lower under strain. Dipoles come from the stress less the perfect supercell's, averaged over the defect's own symmetry. Charged formation energies have Kumagai and Oba's correction, with r²SCAN's static permittivity and its slope in the strain. Their dipoles take the band edge's own slope, in place of the program's estimated offset.", "known_error": "Against measurements, and as a share of their mean size, HSE06 missed the volumes of 12 dopants in Si, Ge, GaAs and diamond by 20% on average, the pressure shifts of 16 levels in Si, Ge, GaAs and InP by 19%, and the traceless dipoles of 6 defects in Si and diamond by 26%, with every clear sign right. Most of those levels' shifts are largely the band's own. No other host was checked, and so no oxide or nitride.", "definitions": "Strain and stress are positive in tension. The conventional cell's a lies along x and its b in the plane of x and y, and tensors are listed as xx, yy, zz, yz, xz and xy. The elastic dipole is minus the formation energy's slope in the strain, with the atoms' chemical potentials fixed. The relaxation volume is that energy's slope in the pressure, where 1 Å³ is 6.24 meV/GPa. It's the crystal's change of volume at a fixed number of sites. An atom's listed neighbours are only its nearest, and may leave out bonds that are over about a tenth longer. A charged defect's values depend on where its electrons go, and have the Fermi level tied to the valence band's top unless they name the conduction band. Where a strain splits either edge, dipoles and slopes take its mean, while the series takes the highest valence state and the lowest conduction one. Under biaxial strain the crystal is a film on the named plane with a free face, and under uniaxial stress a bar along the named direction with free sides, both by linear elasticity. Slopes are for the printed orientation under each equivalent plane or direction. The series takes at each sign the one that lowers the energy most, as if the defect could turn. Each charge is oriented and turned by itself, so the difference of two charges' printed slopes needn't be a level's.", "notes": [], "host_crystal": {"space_group": "Fd-3m", "a_b_c_Å": {"HSE06": [5.439, 5.439, 5.439], "DD-r²SCAN": [5.438, 5.438, 5.438], "r²SCAN": [5.444, 5.444, 5.444]}, "volume_per_atom_Å3": {"HSE06": 20.11, "DD-r²SCAN": 20.1, "r²SCAN": 20.17}, "bulk_modulus_GPa": {"HSE06": 98, "DD-r²SCAN": 99, "r²SCAN": 97}, "elastic_constants_in_HSE06_GPa": {"C11": 169, "C12": 63, "C44": 81}, "band_gap_eV": {"HSE06": 1.14, "DD-r²SCAN": 1.13, "r²SCAN": 0.77}, "gap_under_pressure_meV_per_GPa": {"HSE06": -17.8, "DD-r²SCAN": -17.0, "r²SCAN": -17.7, "G₀W₀": -15.4}, "dipole_to_add_per_unit_charge_for_the_conduction_band_in_HSE06_eV": [-1.7, -1.7, -1.7, 0.0, 0.0, 0.0]}, "states": [{"charge": 1, "net_spin_μB": 3, "structure_in_HSE06": {"point_group_within_0.04_Å": "3m", "in_words": "One Fe lies between the sites, with 4 Si at 2.42 to 2.47 Å and 6 Si at 2.70 to 2.79 Å. The largest moments, in μB, are 2.66 on Fe.", "nearest_atoms_Å": ["Fe 0.00 0.00 0.00", "Si -1.35 -1.42 -1.42", "Si 1.42 1.35 -1.42", "Si 1.42 -1.42 1.35", "Si -1.43 1.42 1.42", "Si 0.00 2.70 0.00", "Si 0.00 0.00 2.70", "Si -2.70 0.00 0.00", "Si 2.78 -0.02 -0.02", "Si 0.02 -0.02 -2.79", "Si 0.02 -2.79 -0.02"]}, "Bader_charges_and_volumes_in_HSE06": "Fe +0.41 e and 12.5 Å³", "elastic_dipole_eV": {"HSE06": [3.4, 3.4, 3.4, 0.4, -0.4, -0.4], "DD-r²SCAN": [2.9, 2.9, 2.9, 0.3, -0.3, -0.3], "r²SCAN": [2.3, 2.3, 2.3, 0.2, -0.2, -0.2]}, "relaxation_volume_Å3": {"HSE06": 5.6, "DD-r²SCAN": 4.7, "r²SCAN": 3.8}, "relaxation_volume_with_the_Fermi_level_at_the_conduction_band_Å3": {"HSE06": 2.7, "DD-r²SCAN": 1.9, "r²SCAN": 0.9}, "slopes_of_the_formation_energy": {"meV_per_%_of_biaxial_strain": {"(0 0 1), (0 1 0), (1 0 0)": {"HSE06": -43, "DD-r²SCAN": -36, "r²SCAN": -29}}, "meV_per_%_of_strain_under_uniaxial_stress": {"[1 1 0], [1 0 1], [0 1 -1]": {"HSE06": -16, "DD-r²SCAN": -13, "r²SCAN": -11}, "[1 -1 0], [1 0 -1], [0 1 1]": {"HSE06": -24, "DD-r²SCAN": -21, "r²SCAN": -16}}}}, {"charge": 0, "net_spin_μB": 2, "structure_in_HSE06": {"point_group_within_0.04_Å": "-43m", "in_words": "One Fe lies between the sites, with 4 Si at 2.39 Å and 6 Si at 2.73 Å. The largest moments, in μB, are 2.15 on Fe.", "nearest_atoms_Å": ["Fe 0.00 0.00 0.00", "Si -1.38 -1.38 -1.38", "Si 1.38 -1.38 1.38", "Si 1.38 1.38 -1.38", "Si -1.38 1.38 1.38", "Si 0.00 0.00 2.73", "Si 0.00 -2.73 0.00", "Si 0.00 0.00 -2.73", "Si 2.73 0.00 0.00", "Si 0.00 2.73 0.00", "Si -2.73 0.00 0.00"]}, "Bader_charges_and_volumes_in_HSE06": "Fe +0.18 e and 12.9 Å³", "elastic_dipole_eV": {"HSE06": [0.7, 0.7, 0.7, 0.0, 0.0, 0.0], "DD-r²SCAN": [0.4, 0.4, 0.4, 0.0, 0.0, 0.0], "r²SCAN": [0.1, 0.1, 0.1, 0.0, 0.0, 0.0]}, "relaxation_volume_Å3": {"HSE06": 1.1, "DD-r²SCAN": 0.7, "r²SCAN": 0.2}, "slopes_of_the_formation_energy": {"meV_per_%_of_biaxial_strain": {"(0 0 1), (0 1 0), (1 0 0)": {"HSE06": -9, "DD-r²SCAN": -5, "r²SCAN": -2}}, "meV_per_%_of_strain_under_uniaxial_stress": {"[1 1 0], [1 -1 0], [1 0 -1], [0 1 1], [1 0 1], [0 1 -1]": {"HSE06": -4, "DD-r²SCAN": -2, "r²SCAN": -1}}}}], "levels": [{"transition": "(+1/0)", "above_the_valence_band_eV": {"HSE06": 0.74, "DD-r²SCAN": 0.49, "r²SCAN": 0.14}, "growth_of_its_distance_from_the_valence_band_meV_per_GPa": {"HSE06": -28, "DD-r²SCAN": -25, "r²SCAN": -22}, "growth_of_its_distance_from_the_conduction_band_meV_per_GPa": {"HSE06": 10, "DD-r²SCAN": 8, "r²SCAN": 4}}], "agreement_of_the_methods": "Each of the defect's volumes and slopes has 3 methods. Of the 9 that aren't close to zero, they agree on every sign, and their range is a median 34% of the largest size. They agree on the order of the charges' volumes.", "series_in_HSE06": {"hydrostatic_pressure": {"volume_change_%": [-1.5, 0.0, 1.5], "pressure_GPa": [1.52, 0.0, -1.42], "band_gap_eV": [1.109, 1.136, 1.162], "charge_+1": {"change_in_formation_energy_meV": [52, 0, -50], "the_same_at_the_conduction_band_meV": [25, 0, -24], "mean_distance_from_Fe_to_its_7_nearest_Si_Å": [2.538, 2.549, 2.561]}, "charge_0": {"change_in_formation_energy_meV": [11, 0, -10], "mean_distance_from_Fe_to_its_4_nearest_Si_Å": [2.385, 2.392, 2.4]}, "(+1/0)_above_the_valence_band_eV": [0.697, 0.738, 0.778]}, "biaxial_strain_on_(0 0 1)_unless_another_is_named": {"strain_%": [-2.0, -1.0, 0.0, 1.0, 2.0], "stress_GPa": [-3.92, -1.9, 0.0, 1.8, 3.49], "volume_change_per_unit_strain": 1.26, "band_gap_eV": [0.89, 1.015, 1.136, 0.965, 0.799], "rise_of_the_valence_top_beyond_its_mean_slope_meV": [97, 46, 0, 86, 169], "what_spin–orbit_coupling_would_add_to_that_rise_meV": [0, 0, 0, -14, -16], "charge_+1": {"change_in_formation_energy_meV": [182, 88, 0, 43, 82], "the_same_at_the_conduction_band_meV": [-65, -33, 0, -128, -255], "mean_distance_from_Fe_to_its_7_nearest_Si_Å": [2.531, 2.54, 2.549, 2.559, 2.569]}, "charge_0": {"change_in_formation_energy_meV": [17, 9, 0, -9, -20], "mean_distance_from_Fe_to_its_4_nearest_Si_Å": [2.38, 2.386, 2.392, 2.399, 2.406]}, "(+1/0)_above_the_valence_band_eV": [0.574, 0.658, 0.738, 0.686, 0.637]}, "uniaxial_stress_along_[1 1 0]_unless_another_is_named": {"strain_%": [-1.0, 0.0, 1.0], "stress_GPa": [-1.76, 0.0, 1.7], "volume_change_per_unit_strain": 0.59, "band_gap_eV": [1.027, 1.136, 1.048], "rise_of_the_valence_top_beyond_its_mean_slope_meV": [74, 0, 40], "what_spin–orbit_coupling_would_add_to_that_rise_meV": [-13, 0, -5], "charge_+1": {"direction": ["[1 1 0]", null, "[1 -1 0]"], "change_in_formation_energy_meV": [90, 0, 15], "the_same_at_the_conduction_band_meV": [-19, 0, -73], "mean_distance_from_Fe_to_its_7_nearest_Si_Å": [2.543, 2.549, 2.552]}, "charge_0": {"change_in_formation_energy_meV": [4, 0, -5], "mean_distance_from_Fe_to_its_4_nearest_Si_Å": [2.389, 2.392, 2.396]}, "(+1/0)_above_the_valence_band_eV": [0.651, 0.738, 0.718]}}, "run_times": ["HSE06 relaxation and search for lower states of the perfect supercell, in the DFT code (256 atoms): 30 s on one H200.", "HSE06 relaxation and search for lower states, in the DFT code, 2 runs (257 atoms): 48 to 104 s each on one H100.", "HSE06 relaxations and searches for lower states under strain of the perfect supercell, in the DFT code, 2 runs (256 atoms): 59 to 105 s each on one H100.", "HSE06 relaxations and searches for lower states under strain of the perfect supercell, in the DFT code, 2 runs (256 atoms): 61 to 65 s each on one H200.", "HSE06 relaxations and searches for lower states under strain, in the DFT code, 2 runs (257 atoms): 273 to 634 s each on one H200.", "DD-r²SCAN relaxation and search for lower states of the perfect supercell, in the DFT code (256 atoms): 62 s on one H200.", "DD-r²SCAN relaxation and search for lower states, in the DFT code, 2 runs (257 atoms): 82 to 140 s each on one H200.", "r²SCAN relaxation and search for lower states of the perfect supercell, in the DFT code (256 atoms): 229 s on 16 vCPUs (AMD EPYC).", "r²SCAN relaxation and search for lower states, in the DFT code, 2 runs (257 atoms): 260 to 794 s each on 16 vCPUs (AMD EPYC)."]}